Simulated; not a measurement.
{"formula": "Li3CmTe3", "space_group": "R-3", "property": "Bader charges", "method": {"name": "r²SCAN+rVV10, with Bader's analysis of the density", "program": "our DFT code", "known_error": "In our tests on over 100 crystals, our DFT code's and VASP's mean charges of an element differed by 0.01 e in the median, and by about 0.3 e at most, in perchlorates, where our DFT code's match a calculation with all the electrons."}, "notes": ["A Bader charge is not an oxidation state: in a salt it's usually smaller, and in an alloy it also counts how the atoms share the space.", "Our own script averages the atoms' charges, and gives any maximum of the density on a bond between two like atoms of a non-metal or metalloid to those atoms.", "The values leave out spin–orbit coupling.", "The remaining notes are on the crystal's structure and ground state.", "Nearly all the compounds of Cm from which the hull is built are copies of like elements' compounds, so a missing competing phase is likelier than usual.", "The gap in r²SCAN+rVV10 is typically 20 to 30% too narrow, by our tests.", "With spin–orbit coupling a gap in r²SCAN+rVV10 is usually too narrow, so it needn't be nearer the real one than the gap without.", "r²SCAN+rVV10 can choose the wrong magnetic order, or give one to a crystal that really has none."], "structure": {"cell": {"a": 7.888, "c": 21.867}, "sites": [["Li", "18f", 0.0058, 0.317, 0.1223], ["Cm", "6c", 0, 0, 0.3341], ["Te", "18f", 0.0032, 0.3527, 0.9177]], "relaxed_in": "r²SCAN+rVV10", "starting_structure": "a guess, made by putting other elements into another crystal's structure, with its cell estimated from like compounds, by learned potentials and a fit to DFT's volumes"}, "values": {"mean_charges_e": {"Li": 0.88, "Cm": 1.66, "Te": -1.43}, "mean_basin_volumes_Å3": {"Li": 4.0, "Cm": 22.0, "Te": 53.7}}, "ground_state": {"method": "r²SCAN+rVV10", "program": "our DFT code", "energy_above_hull_meV_per_atom": 25, "magnetic_order": "antiferromagnetic"}, "run_times": {"this_property": ["Our DFT code, r²SCAN+rVV10 single point with Bader charges (14 atoms, 100 k-points, spin-polarised): 73 s on 16 vCPUs (Intel Xeon)."]}}